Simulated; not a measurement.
{"series": "Adsorption of compounds of Te on hydroxylated α-Al₂O₃(0001), with 15.3 bridging OH per nm²", "what_changes": "the ligands", "about": "These values are gathered from the members' own records, and the series may have further members that aren't given here. A pair of members is compared in the methods that have both. The methods disagree on it if two put it in opposite orders, each by more than any stated margin, and it's otherwise too close to tell if one is within that margin. Signs are counted likewise. A percentage is null where the mean size is within the margin. Agreement between methods doesn't show that they're right.", "quantities": [{"quantity": "adsorption energy, in eV", "methods_and_checks": ["Plane-wave PAW DFT, with one adsorbate in a periodic slab's cell. A learned potential proposed the poses, r²SCAN+rVV10 relaxed the best, and the other functionals took its lowest structure, which they relaxed again on metals and left as it was elsewhere, so another form may be lower in them. Each value is for the lowest structure found in which the adsorbate stays whole, counted from the clean slab and the free adsorbate, and is negative for binding. A member that reacted in every start, or in effect in its lowest structure, is missing. Reactions weren't searched for and no barrier was calculated, so a member with no remark on a lower product may be only metastable too. Members can also differ in their cell, as each one's coverage shows, and unlike surfaces in their slab's thickness and in how fully they're ended."], "members": [{"member": "TeEt2", "note": "0.7 per nm²; no bond to the surface; its class is unchecked against measurements", "r²SCAN+rVV10": -0.69, "rev-vdW-DF2": -0.62, "RPBE-D3": -0.75, "HSE06-D3": -0.83, "ωB97M-V": -0.73}, {"member": "Te(iPr)2", "note": "0.7 per nm²; no bond to the surface; its class is unchecked against measurements", "r²SCAN+rVV10": -0.76, "rev-vdW-DF2": -0.68, "RPBE-D3": -0.82, "HSE06-D3": -0.91, "ωB97M-V": -0.8}, {"member": "Te(tBu)2", "note": "0.7 per nm²; no bond to the surface; its class is unchecked against measurements", "r²SCAN+rVV10": -0.84, "rev-vdW-DF2": -0.75, "RPBE-D3": -0.88, "HSE06-D3": -1.01, "ωB97M-V": -0.88}, {"member": "Te(SiMe3)2", "note": "0.7 per nm²; no bond to the surface; its class is unchecked against measurements", "r²SCAN+rVV10": -0.9, "rev-vdW-DF2": -0.81, "RPBE-D3": -1.0, "HSE06-D3": -1.13, "ωB97M-V": -0.97}], "agreement": {"margin": 0.05, "all methods": {"on_each_member's_sign": {"agree": 4, "disagree": 0}, "on_each_pair's_order": {"agree": 6, "disagree": 0}}, "rev-vdW-DF2 against r²SCAN+rVV10": {"on_each_member's_sign": {"agree": 4, "disagree": 0}, "on_each_pair's_order": {"agree": 6, "disagree": 0}, "mean_difference": 0.0825, "mean_absolute_difference_as_percent_of_the_mean_size": 10.3, "mean_absolute_difference_in_changes_between_members_as_percent_of_their_mean_size": 9.9}, "RPBE-D3 against r²SCAN+rVV10": {"on_each_member's_sign": {"agree": 4, "disagree": 0}, "on_each_pair's_order": {"agree": 6, "disagree": 0}, "mean_difference": -0.065, "mean_absolute_difference_as_percent_of_the_mean_size": 8.2, "mean_absolute_difference_in_changes_between_members_as_percent_of_their_mean_size": 25.4}, "HSE06-D3 against r²SCAN+rVV10": {"on_each_member's_sign": {"agree": 4, "disagree": 0}, "on_each_pair's_order": {"agree": 6, "disagree": 0}, "mean_difference": -0.172, "mean_absolute_difference_as_percent_of_the_mean_size": 21.6, "mean_absolute_difference_in_changes_between_members_as_percent_of_their_mean_size": 40.8}, "ωB97M-V against r²SCAN+rVV10": {"on_each_member's_sign": {"agree": 4, "disagree": 0}, "on_each_pair's_order": {"agree": 6, "disagree": 0}, "mean_difference": -0.0475, "mean_absolute_difference_as_percent_of_the_mean_size": 6.0, "mean_absolute_difference_in_changes_between_members_as_percent_of_their_mean_size": 12.7}}}]}